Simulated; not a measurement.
{"property": "nucleation of a metal on a surface: a small cluster, flat against heaped", "metal": "Mn", "atoms": 6, "substrate": "bare TaC(100)", "series": ["Mn clusters on bare TaC(100), by the number of atoms", "Clusters of 6 atoms on bare TaC(100), by the metal", "Clusters of 6 Mn atoms, by the substrate"], "slab": "The slab was cut from the bulk crystal, with 4 atomic layers. The lowest 2 are held at the bulk's places. Its cell has 104 atoms. ", "method": "Plane-wave PAW DFT, with a dipole correction, a 3×3 k-mesh and 0.15 eV of Gaussian smearing, from which the energies are extrapolated to none. r²SCAN+rVV10 (cutoff 510 eV) chose the structures. RPBE (420 eV) and PBEsol (420 eV) relaxed those again wherever they give a value, with no wider search. All are on r²SCAN+rVV10's lattice. In the DFT code each final energy had a search for lower electronic states with collinear spins, which doesn't try every magnetic order. There is no spin–orbit, zero-point or thermal term, and no vibrations were calculated. The free atom is in each method's lowest state, which needn't be the real atom's.", "search": "The learned potentials PET-MAD-S v1.6.0 and PET-OMat-S v1.0.0 (with D3) and a third one relaxed 490 random, grown and altered starts, and any that split or came within 4.3 Å of its periodic image was dropped. r²SCAN+rVV10 at 450 eV on a 2×2 k-mesh shifted off Γ began to relax 22 of their low structures, and went on with 8, of which 2 had the full settings. A potential also chose some of the relaxations' steps, but every structure here ends on DFT's own forces (at most 0.06 eV/Å, or 0.08 in the other relaxed methods).", "definitions": "A cluster is heaped if an atom sits on top of others, or stands over 1.2 Å above one and clearly further from the slab, so an upright one counts. Any other is called flat, and can be tilted, puckered or even three-dimensional. Either may be a saddle. One under which a bond of the slab has parted counts apart, as reacted. Reactions, alloying and defects weren't searched for. But for their difference, the energies are of the lower of flat and heaped, and a positive binding is a gain.", "known_errors": "This method missed our own marks against measurements. In r²SCAN+rVV10, dimers' binding on metals had a median error of 47% (0.09 eV; always guessing the measured median gives 34%), too strong in 6 of 14, with the right sign in 10 of 11 changes over 0.1 eV. Lone atoms' binding, nearly all on metals, had a median error of 26% (0.53 eV; always guessing the measured median gives 15%), too strong in 21 of 26, with the right sign in 48 of 62 changes over 0.1 eV. Whether the flat cluster of six is the lower gave the observed wetting in 50 of 59 pairs, and wrongly said 'wets' in 9 and 'does not wet' in 0, while guessing that metals alone are wetted gets 50. No nitride, silica or passivated face was among these. A search of twice the effort from another seed, on 25 random pairs of this sort, ended over 0.1 eV lower for 8 of 129 structures and as much higher for 1 (by at most 1.2 eV, or 11% of that one's binding against free atoms). It found 6 forms that the first hadn't, and missed 3. With a denser mesh (and a metal one layer thicker) or a wider sheet, the binding per atom of 12 clusters of four against free atoms moved by at most 0.09 eV (2%). Heaped less flat moved by at most 0.11 eV (10% of its mean size), but for one case whose new search missed the lowest heap, by 2.0 eV.", "energies_eV": {"heaped less flat, for the whole cluster (positive if flat is lower)": {"r²SCAN+rVV10": 0.32, "RPBE": 0.02, "PBEsol": 0.25}, "binding per atom, against lone adatoms": {"r²SCAN+rVV10": 0.82, "RPBE": 0.83, "PBEsol": 1.0}, "binding of the last atom, against a lone adatom": {"r²SCAN+rVV10": 1.08, "RPBE": 0.78, "PBEsol": 1.12}, "binding per atom, against free atoms": {"r²SCAN+rVV10": 3.01, "RPBE": 2.52, "PBEsol": 3.6}, "binding against two clusters, of 4 and 2 atoms": {"r²SCAN+rVV10": 0.99, "RPBE": 0.94, "PBEsol": 0.86}, "binding against two clusters, of 3 and 3 atoms": {"r²SCAN+rVV10": 1.41, "RPBE": 1.55, "PBEsol": 1.99}}, "agreement_on_the_sign": {"heaped less flat, for the whole cluster (positive if flat is lower)": "too close to tell, as a value is within 0.05 eV of zero", "binding per atom, against lone adatoms": "all 3 methods agree"}, "structures_in_r²SCAN+rVV10": {"surface_cell_ang": [[11.35, 0.0], [0.0, 11.35]], "flat": {"shape": "planar", "raised_atoms": 0, "distances_between_neighbours_ang": [2.78, 2.78, 2.84, 2.89, 2.89, 2.91, 2.91], "each_atom's_nearest_in_the_slab_ang": ["C 2.04", "C 2.04", "C 2.07", "C 2.06", "C 2.07", "C 2.06"], "heights_over_the_clean_slab's_highest_atom_but_H_ang": [1.96, 1.96, 2.0, 2.0, 2.0, 2.0], "largest_move_of_a_slab_atom_but_H_ang": 0.09, "bader_charge_e": 1.7, "atoms'_Hirshfeld_moments_muB": [4.3, -4.3, -4.5, -4.5, 4.5, 4.5], "moment_of_the_cell_muB": 0.0, "work_function_eV": 4.37, "binding_within_the_cluster_lifted_off_and_frozen_eV": 5.12, "binding_of_that_frozen_cluster_to_the_slab_eV": 12.95, "distance_to_its_periodic_image_ang": 5.0, "atoms_from_its_middle_ang": ["Mn 0.80 1.18 -0.03", "Mn -0.79 -1.17 -0.03", "Mn -1.63 2.73 0.01", "Mn 3.21 -0.45 0.01", "Mn 1.63 -2.74 0.01", "Mn -3.21 0.45 0.01"], "nearest_slab_atoms_ang": ["C 0.88 1.32 -2.06", "C -0.88 -1.32 -2.06", "C -3.50 0.43 -2.03", "C 3.50 -0.43 -2.03", "C -1.74 3.07 -2.03", "C 1.74 -3.07 -2.03", "Ta -1.31 0.87 -2.15", "Ta 1.31 -0.87 -2.15", "Ta -0.46 -3.53 -2.10", "Ta 0.46 3.53 -2.10", "Ta 3.08 1.80 -2.10", "Ta -3.08 -1.80 -2.10", "Ta -3.96 2.65 -2.09", "Ta 3.96 -2.65 -2.09", "Ta -5.68 0.00 -2.09", "Ta 2.19 -5.25 -2.13", "Ta -2.19 5.25 -2.13"]}, "heaped": {"shape": "three-dimensional", "raised_atoms": 1, "distances_between_neighbours_ang": [2.59, 2.6, 2.7, 2.7, 2.72, 2.74, 2.79, 2.8, 2.83], "each_atom's_nearest_in_the_slab_ang": ["C 2.01", "C 1.99", "C 2.02", "C 1.97", "Ta 4.00", "C 2.07"], "heights_over_the_clean_slab's_highest_atom_but_H_ang": [1.95, 1.94, 1.96, 1.89, 3.81, 2.02], "largest_move_of_a_slab_atom_but_H_ang": 0.09, "bader_charge_e": 1.46, "atoms'_Hirshfeld_moments_muB": [4.2, -4.2, 4.1, -3.9, -4.7, 4.6], "moment_of_the_cell_muB": -0.1, "work_function_eV": 3.89, "binding_within_the_cluster_lifted_off_and_frozen_eV": 6.35, "binding_of_that_frozen_cluster_to_the_slab_eV": 11.4, "distance_to_its_periodic_image_ang": 5.0, "atoms_from_its_middle_ang": ["Mn 1.12 -1.95 -0.31", "Mn 2.74 0.22 -0.32", "Mn 0.42 1.60 -0.30", "Mn -1.30 -0.49 -0.37", "Mn 0.71 -0.21 1.55", "Mn -3.70 0.82 -0.24"], "nearest_slab_atoms_ang": ["C -1.40 -0.62 -2.33", "C 2.99 0.27 -2.30", "C 1.22 -2.37 -2.28", "C 0.35 2.03 -2.27", "C -4.02 1.15 -2.26", "Ta 0.78 -0.18 -2.45", "Ta -3.60 -1.11 -2.38", "Ta -1.85 1.64 -2.38", "Ta 2.57 2.51 -2.38", "Ta 3.46 -1.97 -2.38", "Ta -0.99 -2.86 -2.38", "Ta 5.17 0.70 -2.37", "Ta 1.68 -4.57 -2.41"]}}, "lone_adatom": {"binding_against_the_free_atom_eV": {"r²SCAN+rVV10": 2.19, "RPBE": 1.69, "PBEsol": 2.6}, "in_r²SCAN+rVV10": {"each_atom's_nearest_in_the_slab_ang": ["C 2.02"], "heights_over_the_clean_slab's_highest_atom_but_H_ang": [1.96], "largest_move_of_a_slab_atom_but_H_ang": 0.09, "bader_charge_e": 0.28, "atoms'_Hirshfeld_moments_muB": [4.7], "moment_of_the_cell_muB": 4.1, "work_function_eV": 3.85}}, "free_atom's_unpaired_electrons": {"r²SCAN+rVV10": 5.0, "RPBE": 5.0, "PBEsol": 5.0}, "clean_slab_in_r²SCAN+rVV10": {"work_function_eV": 3.57}, "other_runs": "Those of the lone adatom, the clean slab and the other references are in this pair's record of two atoms, and each smaller cluster's in its own.", "run_times": ["relaxations with a learned potential, and not DFT, 5 runs (110 atoms): 1 to 25 s each on one shared H100.", "search for a cluster's structures on the learned potential PET-MAD-S v1.6.0 (110 atoms): 551 s on 8 vCPUs (AMD EPYC).", "search for a cluster's structures on the learned potential PET-OMat-S v1.0.0 (110 atoms): 389 s on 8 vCPUs (Intel Xeon).", "r²SCAN+rVV10 points of a first look at a cluster, in the DFT code, 6 runs (110 atoms): 21 to 31 s each on one H100.", "r²SCAN+rVV10 points of a first look at a cluster (first steps chosen on PET-MAD-S v1.6.0, corrected to them), in the DFT code, 7 runs (110 atoms): 33 to 50 s each on one H100.", "r²SCAN+rVV10 points of a first look at a cluster (first steps chosen on PET-OMat-S v1.0.0, corrected to them), in the DFT code, 9 runs (110 atoms): 28 to 45 s each on one H100.", "r²SCAN+rVV10 points that relax a cluster (first steps chosen on PET-OMat-S v1.0.0, corrected to them), in the DFT code, 5 runs (110 atoms): 28 to 58 s each on one H100.", "r²SCAN+rVV10 points that relax a cluster (first steps chosen on PET-MAD-S v1.6.0, corrected to them), in the DFT code, 2 runs (110 atoms): 56 to 83 s each on one H100.", "r²SCAN+rVV10 points that relax a cluster, in the DFT code (110 atoms): 15 s on one H100.", "r²SCAN+rVV10 points that relax a cluster, with the search for lower states (first steps chosen on PET-OMat-S v1.0.0, corrected to them), in the DFT code (110 atoms): 126 s on one H100.", "r²SCAN+rVV10 points that relax a cluster, with the search for lower states, in the DFT code (110 atoms): 109 s on one H100.", "RPBE points that relax a cluster, with the search for lower states (first steps chosen on PET-OMat-S v1.0.0, corrected to them), in the DFT code (110 atoms): 217 s on one H100.", "PBEsol points that relax a cluster, with the search for lower states (first steps chosen on PET-OMat-S v1.0.0, corrected to them), in the DFT code (110 atoms): 79 s on one H100.", "r²SCAN+rVV10 single points of a cluster lifted off its slab, with the search for lower states, in the DFT code, 2 runs (6 atoms): 20 to 31 s each on one H100.", "RPBE points that relax a cluster, with the search for lower states, in the DFT code (110 atoms): 55 s on one H100.", "PBEsol points that relax a cluster, with the search for lower states, in the DFT code (110 atoms): 107 s on one H100."]}